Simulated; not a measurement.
{"series": "Reactions with Al(CH3)3 in the gas: exchange of ligands, by its Al–CH3, at a precursor's dmpd", "what_changes": "the precursor, which may be a fragment of one or the product of its earlier exchanges, and may never have been made", "about": "These values are gathered from the members' own records, and the series may have further members that aren't given here. A pair of members is compared in the methods that have both. The methods disagree on it if two put it in opposite orders, each by more than any stated margin, and it's otherwise too close to tell if one is within that margin. Signs are counted likewise. A percentage is null where the mean size is within the margin. Agreement between methods doesn't show that they're right.", "quantities": [{"quantity": "the reaction's enthalpy at 298 K, in kJ/mol", "methods_and_checks": ["Single points in def2-TZVPD in PySCF, on ωB97X-D3(BJ) structures (or in a few cases ωB97X-V's) that the learned potential OrbMol-v2 proposed, with harmonic thermal terms. Each is one reaction of free molecules in the gas, which was listed by rule, and the pair may react faster in another way. Against measurements on small molecules, ωB97M-V missed three of our five marks. Its reaction enthalpies are off by 7 kJ/mol on average (8%) in 27 cases with no transition metal, which passed, and by 20 (24%) in 14 with one, which missed. Its 16 rates of abstraction are off threefold on average, which passed. Its 12 other rates are off twentyfold, and their changes between like cases by 106%, which missed. The worst are its only two of transition metals: Ti(NMe2)4 with NH3 is ten million times too slow, for no known reason, and Fe(CO)4 with H2, which changes spin, 20,000 times too fast. Its 20 activation energies are off by 7 kJ/mol (42%), which missed. In that order CCSD(T), which lacks that Ti case, is off by 6%, 16%, elevenfold, eightfold and 21%. Four more cases have no calculated rate. Nearly all the rates are of silanes and germanes, and none is of Mo, W, Ru, Rh or Ir, nor of an exchange between centres, a silylation, an addition to an oxo or a transfer of O."], "members": [{"member": "Ru(EtCp)(dmpd) + Al(CH3)3 → Ru(EtCp)(CH3) + Al(dmpd)(CH3)2 (dmpd is 2,4-dimethylpentadienyl, C7H11) (EtCp is ethylcyclopentadienyl, C7H9)", "note": "Its own record has doubts.", "ωB97M-V": 245.6, "PW6B95-D3(BJ)": 241.1, "PBE0-D3(BJ)": 245.7, "r²SCAN-D4": 245.7}, {"member": "Ru(dmpd)2 + Al(CH3)3 → Ru(dmpd)(CH3) + Al(dmpd)(CH3)2 (dmpd is 2,4-dimethylpentadienyl, C7H11)", "note": "Its own record has doubts.", "ωB97M-V": 200.7, "PW6B95-D3(BJ)": 192.4, "PBE0-D3(BJ)": 191.2, "r²SCAN-D4": 188.6}], "agreement": {"margin": 4.0, "all methods": {"on_each_member's_sign": {"agree": 2, "disagree": 0}, "on_each_pair's_order": {"agree": 1, "disagree": 0}}, "PW6B95-D3(BJ) against ωB97M-V": {"on_each_member's_sign": {"agree": 2, "disagree": 0}, "on_each_pair's_order": {"agree": 1, "disagree": 0}, "mean_difference": -6.4, "mean_absolute_difference_as_percent_of_the_mean_size": 2.9, "mean_absolute_difference_in_changes_between_members_as_percent_of_their_mean_size": 8.5}, "PBE0-D3(BJ) against ωB97M-V": {"on_each_member's_sign": {"agree": 2, "disagree": 0}, "on_each_pair's_order": {"agree": 1, "disagree": 0}, "mean_difference": -4.7, "mean_absolute_difference_as_percent_of_the_mean_size": 2.2, "mean_absolute_difference_in_changes_between_members_as_percent_of_their_mean_size": 21.4}, "r²SCAN-D4 against ωB97M-V": {"on_each_member's_sign": {"agree": 2, "disagree": 0}, "on_each_pair's_order": {"agree": 1, "disagree": 0}, "mean_difference": -6.0, "mean_absolute_difference_as_percent_of_the_mean_size": 2.7, "mean_absolute_difference_in_changes_between_members_as_percent_of_their_mean_size": 27.2}}}, {"quantity": "the enthalpy of the fastest path's highest saddle over the free reactants at 298 K, in kJ/mol", "methods_and_checks": ["Single points in def2-TZVPD in PySCF, on ωB97X-D3(BJ) structures (or in a few cases ωB97X-V's) that the learned potential OrbMol-v2 proposed, with harmonic thermal terms. Each is one reaction of free molecules in the gas, which was listed by rule, and the pair may react faster in another way. Against measurements on small molecules, ωB97M-V missed three of our five marks. Its reaction enthalpies are off by 7 kJ/mol on average (8%) in 27 cases with no transition metal, which passed, and by 20 (24%) in 14 with one, which missed. Its 16 rates of abstraction are off threefold on average, which passed. Its 12 other rates are off twentyfold, and their changes between like cases by 106%, which missed. The worst are its only two of transition metals: Ti(NMe2)4 with NH3 is ten million times too slow, for no known reason, and Fe(CO)4 with H2, which changes spin, 20,000 times too fast. Its 20 activation energies are off by 7 kJ/mol (42%), which missed. In that order CCSD(T), which lacks that Ti case, is off by 6%, 16%, elevenfold, eightfold and 21%. Four more cases have no calculated rate. Nearly all the rates are of silanes and germanes, and none is of Mo, W, Ru, Rh or Ir, nor of an exchange between centres, a silylation, an addition to an oxo or a transfer of O."], "members": [{"member": "Ru(EtCp)(dmpd) + Al(CH3)3 → Ru(EtCp)(CH3) + Al(dmpd)(CH3)2 (dmpd is 2,4-dimethylpentadienyl, C7H11) (EtCp is ethylcyclopentadienyl, C7H9)", "note": "Its own record has doubts.", "ωB97M-V": 68.3, "PW6B95-D3(BJ)": 59.0, "PBE0-D3(BJ)": 66.0, "r²SCAN-D4": 60.6}, {"member": "Ru(dmpd)2 + Al(CH3)3 → Ru(dmpd)(CH3) + Al(dmpd)(CH3)2 (dmpd is 2,4-dimethylpentadienyl, C7H11)", "note": "Its own record has doubts.", "ωB97M-V": 52.9, "PW6B95-D3(BJ)": 45.2, "PBE0-D3(BJ)": 55.8, "r²SCAN-D4": 54.6}], "agreement": {"margin": 4.0, "all methods": {"on_each_member's_sign": {"agree": 2, "disagree": 0}, "on_each_pair's_order": {"agree": 1, "disagree": 0}}, "PW6B95-D3(BJ) against ωB97M-V": {"on_each_member's_sign": {"agree": 2, "disagree": 0}, "on_each_pair's_order": {"agree": 1, "disagree": 0}, "mean_difference": -8.5, "mean_absolute_difference_as_percent_of_the_mean_size": 14.0, "mean_absolute_difference_in_changes_between_members_as_percent_of_their_mean_size": 10.4}, "PBE0-D3(BJ) against ωB97M-V": {"on_each_member's_sign": {"agree": 2, "disagree": 0}, "on_each_pair's_order": {"agree": 1, "disagree": 0}, "mean_difference": 0.3, "mean_absolute_difference_as_percent_of_the_mean_size": 4.3, "mean_absolute_difference_in_changes_between_members_as_percent_of_their_mean_size": 33.8}, "r²SCAN-D4 against ωB97M-V": {"on_each_member's_sign": {"agree": 2, "disagree": 0}, "on_each_pair's_order": {"agree": 1, "disagree": 0}, "mean_difference": -3.0, "mean_absolute_difference_as_percent_of_the_mean_size": 7.8, "mean_absolute_difference_in_changes_between_members_as_percent_of_their_mean_size": 61.0}}}]}